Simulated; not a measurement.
{"property": "local vibrational modes of a defect", "host": "cuprite Cu₂O", "formula": "Cu2O", "defect": "N on a site of O paired with a vacancy of O", "symbol": "N_O–v_O", "charge": "-1", "space_group_of_the_host": "Pn-3m", "series": ["Local modes of N on a site of O paired with another defect, in cuprite Cu₂O", "Local modes of N_O–v_O in cuprite Cu₂O, by charge", "Local modes of N_O–v_O(-1) across hosts"], "method": "Every value is calculated by DFT, and not measured, in the plane-wave PAW program VASP 6.6.1, and is in the meta-GGA r²SCAN unless it's under another method's name. The cell has 72 sites, on the lattice of r²SCAN in our DFT code, with one mean-value k-point, a cutoff of 500 eV and the PAW files Cu_GW, N_GW_new and O_GW_new. Its charge has a uniform background, and its forces no correction for that. Each run began with a rough one in PBEsol, from neutral atoms, whose mismatch in charge can set off a BRMIX warning there. The form and spin that it starts from were the lowest at this charge in HSE06, in a search of many sites, shapes and spins in our DFT code, on an earlier build, in which this charge is stable for some Fermi levels. That leaves out states whose carrier spreads into the host's bands. Such a search misses a lower form in about 4% of cases. r²SCAN relaxed that start, and moved the light atom (N#1) by ±0.02 Å along three axes. The other force constants began as the perfect supercell's in r²SCAN, with guessed springs for new bonds. Those that a local mode needs were then calculated, by further moves along it, until at least 95% of it lay along calculated moves. That analysis is by our own code. To compare methods, the screened hybrid HSE06 and the GGAs PBEsol and RPBE were each set to relax the defect in that cell, and to move it there along the highest of those modes, up to three (only the highest of a degenerate set), allowing for a small change in their shape. All keep that one lattice. Each method's own would change its values. There is no dispersion term, spin–orbit coupling, temperature or zero-point expansion of the lattice.", "lab_check": "For modes of heavier atoms, r²SCAN passed a check against 45 measured lines in semiconductors, with none in an oxide. It found no mode for one. Its harmonic values of the rest were 2.0% off on average and 9% at worst, and its changes between defects in one host were 8% off, with the right sign in 269 of the 270 that were over 3%. HSE06 was about 2% off, and PBEsol and RPBE 3 to 4% too low. Over both H and heavier atoms, 45 isotope shifts were 4.6% off. Most of the measured lines were read in abstracts, reviews and tables, and no mode in a gap of the host's bands was among them.", "known_error": "In 95 defects in oxides, nitrides and other crystals with wide gaps, a cell of about twice this size changed local modes by 0.5% on average and 2.6% at most, but for one that relaxed otherwise. A 2×2×2 k-mesh changed those of about 120 defects by 0.2% on average and 3% at most. Harder PAW files at 950 eV changed 115 defects' modes by 0.5% on average and 7% at most. Moving every atom changed three defects' by at most 0.2%. A mode near a band's edge can count as local in one cell and not in another, and one can be missed if it's weakly localised, above all in a gap, or if it lies mostly on a displaced neighbour. Under 1,000 cm⁻¹ HSE06's values, which come from its forces, are now and then rough. ", "definitions": "A local mode here lies outside the perfect crystal's phonon bands (over 1% above their top, or in a gap and 2.5% clear of them), and has at least 30% of its kinetic energy on the light atoms and their neighbours. The defect's other atoms may have modes of their own, which are given apart, and only where they were calculated and lie over 2% above the bands. The point group is that of the atoms within about 3 Å of the defect, to 0.05 Å. Modes that it makes degenerate are given as one, at their mean, since the cell's shape and its k-points can split them, and can lower the point group too. Wavenumbers are harmonic unless they're called anharmonic, and are for each element's commonest isotope. Whether a mode shows in infrared absorption or Raman scattering isn't calculated. A light atom's force constants and own wavenumbers are with every other atom held, along its three principal axes, and aren't lines of a spectrum. Its quartiles are those of the wavenumbers among which its kinetic energy along that axis is shared once all atoms move. Inside the host's bands these are rough, since they rest mostly on the perfect crystal's force constants, and are no sharp lines. A small v is a vacancy.", "notes": ["In the search r²SCAN preferred a somewhat different structure, so in r²SCAN this one may be metastable."], "structure_in_r²SCAN": {"shape": "One N lies on a 4-fold site of O, with 4 Cu at 1.80 to 1.81 Å. A 4-fold site of O is empty, 3.70 Å from the N. Of the host's other atoms, these have drawn together: Cu–Cu from 3.00 to 2.43 Å, Cu–Cu from 3.00 to 2.46 Å, Cu–Cu from 3.00 to 2.44 Å, Cu–Cu from 3.00 to 2.46 Å and Cu–Cu from 3.00 to 2.42 Å, and 1 more pairs.", "point_group": "Cs, but within 0.15 Å of C3v", "atoms_Å": {"N#1": "0.000 0.000 0.000", "Cu#2": "1.042 -0.988 -1.091", "Cu#3": "-0.986 1.074 -1.064", "Cu#4": "1.053 1.077 0.993", "Cu#5": "-1.032 -1.014 1.083"}, "largest_force_left_eV/Å": 0.01}, "electrons_in_r²SCAN": {"net_spin_μB": 0, "least_gap_within_one_spin_at_the_k_point_eV": 1.16, "energies_of_other_net_spins_above_it_unrelaxed_eV": {"2 μB": 1.14}}, "top_of_the_host's_phonon_bands_in_r²SCAN": "648 cm⁻¹, from the force constants of a perfect cell of 120 sites. Those lack the long-range field of the longest longitudinal optical waves, which may lie higher, or in a gap. Without that field a gap among the optical bands can also close, and a mode in it then isn't listed.", "local_modes": [{"r²SCAN_wavenumber_cm⁻¹": 713, "degeneracy": 1, "lies": "10% above the host's phonon bands", "shares_of_its_kinetic_energy": {"N#1": 0.81, "Cu#5": 0.08, "Cu#2": 0.05, "Cu#3": 0.02}, "moves_for_a_longest_of_1": {"N#1": "0.39 0.20 -0.90", "Cu#2": "-0.07 0.06 0.08", "Cu#3": "0.04 -0.05 0.05", "Cu#5": "-0.08 -0.08 0.09"}, "changes_of_bonds_with_those_moves": {"N#1–Cu#2": -0.78, "N#1–Cu#4": 0.18, "N#1–Cu#3": -0.52, "N#1–Cu#5": 1.02}, "direction_of_N#1's_move": "24° from a ⟨110⟩ direction", "isotopes_in_r²SCAN": [{"change": "¹⁵N in place of ¹⁴N at N#1", "wavenumber_cm⁻¹": 694, "shift_cm⁻¹": -19.2}], "by_method_cm⁻¹": {"r²SCAN": 713, "HSE06": 710, "PBEsol": 700, "RPBE": 727}, "methods'_range_as_%_of_their_mean": 3.7}, {"r²SCAN_wavenumber_cm⁻¹": 699, "degeneracy": 1, "lies": "8% above the host's phonon bands", "shares_of_its_kinetic_energy": {"N#1": 0.79, "Cu#4": 0.1, "Cu#2": 0.04, "Cu#5": 0.03}, "moves_for_a_longest_of_1": {"N#1": "-0.26 -0.92 -0.31", "Cu#2": "-0.05 0.06 0.06", "Cu#4": "0.10 0.10 0.09", "Cu#5": "0.05 0.05 -0.05"}, "changes_of_bonds_with_those_moves": {"N#1–Cu#2": -0.64, "N#1–Cu#4": 1.03, "N#1–Cu#3": 0.27, "N#1–Cu#5": -0.56}, "direction_of_N#1's_move": "24° from a ⟨100⟩ direction", "isotopes_in_r²SCAN": [{"change": "¹⁵N in place of ¹⁴N at N#1", "wavenumber_cm⁻¹": 681, "shift_cm⁻¹": -18.2}], "by_method_cm⁻¹": {"r²SCAN": 699, "HSE06": 697, "PBEsol": 688, "RPBE": 695}, "methods'_range_as_%_of_their_mean": 1.6}, {"r²SCAN_wavenumber_cm⁻¹": 690, "degeneracy": 1, "lies": "7% above the host's phonon bands", "shares_of_its_kinetic_energy": {"N#1": 0.76, "Cu#3": 0.1, "Cu#2": 0.04, "Cu#4": 0.03}, "moves_for_a_longest_of_1": {"N#1": "0.89 -0.35 0.31", "Cu#2": "-0.06 0.06 0.06", "Cu#3": "-0.10 0.10 -0.10", "Cu#4": "-0.06 -0.05 -0.05"}, "changes_of_bonds_with_those_moves": {"N#1–Cu#2": -0.62, "N#1–Cu#4": -0.58, "N#1–Cu#3": 1.04, "N#1–Cu#5": 0.15}, "direction_of_N#1's_move": "27° from a ⟨100⟩ direction", "isotopes_in_r²SCAN": [{"change": "¹⁵N in place of ¹⁴N at N#1", "wavenumber_cm⁻¹": 673, "shift_cm⁻¹": -17.2}], "by_method_cm⁻¹": {"r²SCAN": 690, "HSE06": 703, "PBEsol": 680, "RPBE": 680}, "methods'_range_as_%_of_their_mean": 3.4}], "light_atoms_in_r²SCAN": [{"atom": "N#1", "neighbours_Å": {"Cu#2": 1.804, "Cu#4": 1.805, "Cu#3": 1.805, "Cu#5": 1.807}, "principal_axes": [{"axis": "-0.40 -0.25 0.88", "force_constant_eV/Å²": 22.5, "own_wavenumber_cm⁻¹": 661, "quartiles_cm⁻¹": [710, 710, 710]}, {"axis": "0.24 0.90 0.36", "force_constant_eV/Å²": 21.3, "own_wavenumber_cm⁻¹": 644, "quartiles_cm⁻¹": [700, 700, 700]}, {"axis": "0.88 -0.36 0.31", "force_constant_eV/Å²": 20.6, "own_wavenumber_cm⁻¹": 633, "quartiles_cm⁻¹": [690, 690, 690]}]}], "bonds_by_method_Å": {"mean from N#1 to Cu#2, Cu#4, Cu#3 and Cu#5": {"r²SCAN": 1.805, "HSE06": 1.808, "PBEsol": 1.803, "RPBE": 1.804}}, "host_crystal": {"primitive_cell_Å": ["4.2470 0.0000 0.0000", "0.0000 4.2470 0.0000", "0.0000 0.0000 4.2470"], "supercell_matrices": {"72 sites": [[2, -1, -1], [-2, -1, -1], [1, 1, -2]]}}, "run_times": ["r²SCAN relaxation, force constants and local modes, in VASP, in the small cell (71 atoms): 3,474 s on 16 vCPUs (AMD EPYC).", "HSE06 relaxation and displacements, in VASP, in the small cell (71 atoms): 2,744 s on 32 vCPUs (Intel Xeon).", "PBEsol relaxation and displacements, in VASP, in the small cell (71 atoms): 738 s on 16 vCPUs (AMD EPYC).", "RPBE relaxation and displacements, in VASP, in the small cell (71 atoms): 1,165 s on 16 vCPUs (AMD EPYC).", "r²SCAN single point at another spin, in VASP, in the small cell (71 atoms): 205 s on 16 vCPUs (AMD EPYC)."]}